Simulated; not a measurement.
{"material": "amorphous Si₈₇La₁₃ oxynitride with 27% N", "family": "silicate, aluminate and oxynitride glasses", "design": {"Al": 0, "Mg": 0, "Sr": 0, "La": 13, "Y": 0, "Sc": 0, "Ta": 0, "Ti": 0, "nitrogen": 27}, "nominal_atomic_percent": {"Si": 32.16, "La": 4.81, "O": 46.01, "N": 17.02}, "method": "One small cell of this glass, which a learned potential quenched from the melt. r²SCAN in the DFT code relaxed the atoms without spin, in a cell whose volume the potential had set, and HSE06 was run on the result. A gap lies between a cell's highest filled and lowest empty levels at Γ, so tail and defect states count. The formation energy is from the elements' crystals and O₂ and N₂ molecules, with no correction. The quench is many orders of magnitude faster than any real melt's, and the glass has no hydrogen or pores, so a deposited film may be denser or lighter. This composition may crystallise, unmix or lose nitrogen when it is really melted.", "check_against_measurements": "None of these values has been checked against measurements.", "atoms_in_the_cell": {"La": 4, "N": 14, "O": 37, "Si": 26}, "shows_crystalline_order": false, "formation_energy_ev_per_atom": -2.455, "r2scan_gap_ev": 4.013, "hse06_gap_ev": 5.294, "relaxation": {"converged": true, "steps": 9, "energy_change_ev": -0.121, "largest_force_left_ev_per_angstrom": 0.034}, "structure_from_the_learned_potential": {"cubic_cell_side_angstrom": 10.335, "positions_angstrom": {"La": [[1.186, 2.337, 0.027], [2.981, 4.051, 2.977], [6.093, 2.528, 6.545], [5.15, 0.391, 10.123]], "N": [[7.185, 6.794, 3.845], [4.792, 5.012, 9.377], [9.709, 5.106, 0.005], [1.091, 7.396, 0.702], [9.416, 8.53, 3.067], [9.669, 0.88, 0.564], [2.602, 9.562, 9.411], [5.989, 7.032, 8.487], [3.322, 7.116, 8.082], [3.937, 7.616, 0.443], [6.932, 9.657, 3.897], [9.493, 6.23, 2.259], [7.552, 4.407, 2.205], [9.442, 0.207, 8.207]], "O": [[5.514, 4.37, 3.43], [7.465, 4.697, 9.064], [2.688, 4.286, 7.117], [1.729, 4.573, 1.078], [4.865, 0.354, 5.209], [3.388, 2.502, 9.833], [9.21, 9.8, 5.465], [4.584, 0.395, 2.533], [7.33, 1.904, 1.606], [7.359, 9.139, 7.216], [1.3, 6.406, 6.512], [5.727, 6.323, 1.66], [1.526, 5.468, 9.021], [9.673, 7.951, 7.299], [5.168, 3.137, 1.186], [9.453, 5.321, 7.498], [3.239, 6.242, 2.766], [2.423, 9.429, 1.788], [7.227, 10.19, 9.869], [9.75, 3.16, 1.873], [6.143, 2.063, 3.747], [9.15, 8.6, 0.234], [2.342, 1.76, 2.066], [4.873, 8.174, 3.225], [0.723, 2.257, 7.019], [3.178, 1.835, 6.318], [2.487, 0.197, 4.2], [9.469, 2.969, 8.801], [9.503, 6.477, 5.093], [9.097, 0.964, 3.285], [8.288, 2.128, 6.605], [4.86, 9.332, 7.966], [6.08, 4.699, 6.853], [5.69, 2.44, 8.927], [1.762, 3.467, 4.79], [2.736, 9.512, 6.571], [5.622, 7.941, 5.782]], "Si": [[6.397, 3.091, 2.36], [6.007, 8.291, 7.337], [5.691, 0.497, 3.771], [10.035, 6.547, 6.6], [3.206, 8.872, 8.007], [9.047, 4.564, 8.881], [2.408, 8.526, 0.397], [9.105, 4.693, 1.588], [6.505, 5.563, 2.859], [4.736, 3.387, 9.898], [8.692, 9.859, 3.905], [1.993, 3.022, 6.3], [8.853, 10.13, 9.912], [9.893, 7.825, 1.479], [2.893, 0.375, 2.633], [6.157, 8.11, 4.242], [9.534, 1.844, 7.566], [8.909, 6.969, 3.677], [8.954, 9.386, 7.025], [4.458, 6.716, 9.359], [8.943, 1.676, 1.82], [1.005, 5.73, 0.198], [3.253, 0.357, 5.606], [2.291, 5.809, 7.639], [4.353, 7.121, 2.06], [6.18, 5.327, 8.315]]}}, "structure_relaxed_by_dft": {"cubic_cell_side_angstrom": 10.335, "positions_angstrom": {"La": [[1.207, 2.352, 0.011], [2.952, 4.05, 3.039], [6.179, 2.546, 6.52], [5.223, 0.441, 10.169]], "N": [[7.176, 6.776, 3.809], [4.816, 5.036, 9.367], [9.749, 5.064, 0.019], [1.093, 7.375, 0.729], [9.395, 8.504, 3.064], [9.701, 0.844, 0.602], [2.534, 9.56, 9.402], [5.989, 7.056, 8.466], [3.316, 7.144, 8.08], [3.914, 7.607, 0.443], [6.932, 9.643, 3.905], [9.502, 6.196, 2.272], [7.534, 4.402, 2.139], [9.438, 0.194, 8.225]], "O": [[5.499, 4.341, 3.381], [7.476, 4.739, 9.094], [2.672, 4.322, 7.113], [1.753, 4.55, 1.103], [4.871, 0.381, 5.201], [3.386, 2.541, 9.75], [9.203, 9.762, 5.466], [4.597, 0.372, 2.534], [7.341, 1.898, 1.569], [7.309, 9.236, 7.198], [1.269, 6.459, 6.57], [5.688, 6.288, 1.646], [1.582, 5.456, 9.06], [9.557, 7.93, 7.323], [5.172, 3.098, 1.143], [9.47, 5.3, 7.517], [3.215, 6.237, 2.774], [2.426, 9.426, 1.773], [7.26, 10.168, 9.901], [9.742, 3.141, 1.897], [6.165, 2.054, 3.72], [9.158, 8.573, 0.245], [2.398, 1.763, 2.016], [4.866, 8.133, 3.228], [0.757, 2.267, 7.113], [3.179, 1.882, 6.273], [2.494, 0.249, 4.18], [9.413, 2.951, 8.815], [9.482, 6.472, 5.107], [9.074, 0.952, 3.303], [8.363, 2.094, 6.552], [4.84, 9.353, 7.982], [6.115, 4.711, 6.852], [5.729, 2.473, 8.901], [1.66, 3.5, 4.833], [2.739, 9.564, 6.571], [5.643, 7.93, 5.777]], "Si": [[6.393, 3.083, 2.321], [5.989, 8.33, 7.328], [5.703, 0.493, 3.765], [10.002, 6.548, 6.623], [3.182, 8.904, 8.01], [9.053, 4.557, 8.897], [2.389, 8.518, 0.386], [9.11, 4.666, 1.588], [6.496, 5.54, 2.825], [4.739, 3.398, 9.863], [8.697, 9.843, 3.905], [1.974, 3.049, 6.312], [8.888, 10.107, 9.939], [9.889, 7.79, 1.489], [2.902, 0.376, 2.612], [6.153, 8.096, 4.228], [9.551, 1.837, 7.588], [8.903, 6.945, 3.68], [8.915, 9.394, 7.03], [4.469, 6.74, 9.355], [8.946, 1.661, 1.829], [1.032, 5.705, 0.227], [3.259, 0.395, 5.59], [2.286, 5.832, 7.657], [4.33, 7.089, 2.053], [6.198, 5.351, 8.315]]}}, "run_times": ["a learned potential's quench at 7 K/ps in LAMMPS, 4 melts to a run, 4 runs (398 to 403 atoms): 5,073 to 5,853 s each on 4 vCPUs (AMD EPYC).", "a learned potential's quench of 6 small cells in LAMMPS (81 atoms): 207 s on 4 vCPUs (AMD EPYC).", "r²SCAN relaxation, 6 runs (79 to 81 atoms): 20 to 80 s each on 16 vCPUs (AMD EPYC, Intel Xeon).", "r²SCAN single point, 6 runs (79 to 81 atoms): 5 to 21 s each on 16 vCPUs (AMD EPYC, Intel Xeon).", "HSE06 single point, 6 runs (79 to 81 atoms): 12 to 60 s each on 16 vCPUs (AMD EPYC, Intel Xeon)."]}